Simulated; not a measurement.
{"series": "Paramagnetic pairs with Ti on a site of Mg in rock-salt MgO, at the charge +2", "what_changes": "its partner (a small v is a vacancy)", "about": "These values are gathered from the members' own records, and the series may have further members that aren't given here. A pair of members is compared in the methods that have both. The methods disagree on it if two put it in opposite orders, each by more than any stated margin, and it's otherwise too close to tell if one is within that margin. Signs are counted likewise. A percentage is null where the mean size is within the margin. Agreement between methods doesn't show that they're right.", "quantities": [{"quantity": "the principal hyperfine coupling of ²⁵Mg, for the shell and along the axis where it's largest in HSE06, in MHz", "methods_and_checks": ["These are calculated by DFT in VASP, in HSE06, a dielectric-dependent PBE0, r²SCAN and PBEsol, all at HSE06's static structure, with no spin–orbit coupling. Even in the hybrids, a small isotropic part can be off by tens of per cent or more for that reason, as each record's tests on radicals show. Each cell has one k-point. For the same spin density a coupling goes as 1/S. Against measured couplings, HSE06's median error in size was 7% for nuclei other than transition-metal guests' own, which passed our check, and 39% for those, which missed it: d³ and d⁵ ions were too small, and the d⁷ and d⁸ ions of Co, Ni and Cu too large."], "members": [{"member": "B_Mg, S = 1/2", "note": "the PAW file's error in its metal's a is large", "HSE06": -0.91, "DD-PBE0": -0.8, "r²SCAN": -0.96, "PBEsol": -1.59}, {"member": "N_O, S = 1/2", "HSE06": 2.02, "DD-PBE0": 2.06, "r²SCAN": 1.96, "PBEsol": 1.88}, {"member": "v_Mg, S = 1", "HSE06": 3.21, "DD-PBE0": 3.13, "r²SCAN": 2.5, "PBEsol": 1.69}], "agreement": {"margin": 1.0, "all methods": {"on_each_member's_sign": {"agree": 2, "disagree": 0, "too_close_to_tell": 1}, "on_each_pair's_order": {"agree": 2, "disagree": 0, "too_close_to_tell": 1}}, "DD-PBE0 against HSE06": {"on_each_member's_sign": {"agree": 2, "disagree": 0, "too_close_to_tell": 1}, "on_each_pair's_order": {"agree": 3, "disagree": 0}, "mean_difference": 0.0233, "mean_absolute_difference_as_percent_of_the_mean_size": 3.7, "mean_absolute_difference_in_changes_between_members_as_percent_of_their_mean_size": 4.6}, "r²SCAN against HSE06": {"on_each_member's_sign": {"agree": 2, "disagree": 0, "too_close_to_tell": 1}, "on_each_pair's_order": {"agree": 2, "disagree": 0, "too_close_to_tell": 1}, "mean_difference": -0.273, "mean_absolute_difference_as_percent_of_the_mean_size": 13.4, "mean_absolute_difference_in_changes_between_members_as_percent_of_their_mean_size": 16.0}, "PBEsol against HSE06": {"on_each_member's_sign": {"agree": 2, "disagree": 0, "too_close_to_tell": 1}, "on_each_pair's_order": {"agree": 2, "disagree": 0, "too_close_to_tell": 1}, "mean_difference": -0.78, "mean_absolute_difference_as_percent_of_the_mean_size": 38.1, "mean_absolute_difference_in_changes_between_members_as_percent_of_their_mean_size": 33.5}}}, {"quantity": "the principal hyperfine coupling of ¹⁷O, for the shell and along the axis where it's largest in HSE06, in MHz", "methods_and_checks": ["These are calculated by DFT in VASP, in HSE06, a dielectric-dependent PBE0, r²SCAN and PBEsol, all at HSE06's static structure, with no spin–orbit coupling. Even in the hybrids, a small isotropic part can be off by tens of per cent or more for that reason, as each record's tests on radicals show. Each cell has one k-point. For the same spin density a coupling goes as 1/S. Against measured couplings, HSE06's median error in size was 7% for nuclei other than transition-metal guests' own, which passed our check, and 39% for those, which missed it: d³ and d⁵ ions were too small, and the d⁷ and d⁸ ions of Co, Ni and Cu too large."], "members": [{"member": "B_Mg, S = 1/2", "note": "the PAW file's error in its metal's a is large", "HSE06": -7.05, "DD-PBE0": -7.12, "r²SCAN": -10.8, "PBEsol": -6.58}, {"member": "N_O, S = 1/2", "HSE06": -29.3, "DD-PBE0": -28.4, "r²SCAN": -34.9, "PBEsol": -31.1}, {"member": "v_Mg, S = 1", "HSE06": -135.0, "DD-PBE0": -148.0, "r²SCAN": -126.0, "PBEsol": -75.9}], "agreement": {"margin": 1.0, "all methods": {"on_each_member's_sign": {"agree": 3, "disagree": 0}, "on_each_pair's_order": {"agree": 3, "disagree": 0}}, "DD-PBE0 against HSE06": {"on_each_member's_sign": {"agree": 3, "disagree": 0}, "on_each_pair's_order": {"agree": 3, "disagree": 0}, "mean_difference": -4.06, "mean_absolute_difference_as_percent_of_the_mean_size": 8.2, "mean_absolute_difference_in_changes_between_members_as_percent_of_their_mean_size": 10.9}, "r²SCAN against HSE06": {"on_each_member's_sign": {"agree": 3, "disagree": 0}, "on_each_pair's_order": {"agree": 3, "disagree": 0}, "mean_difference": -0.117, "mean_absolute_difference_as_percent_of_the_mean_size": 10.7, "mean_absolute_difference_in_changes_between_members_as_percent_of_their_mean_size": 11.4}, "PBEsol against HSE06": {"on_each_member's_sign": {"agree": 3, "disagree": 0}, "on_each_pair's_order": {"agree": 3, "disagree": 0}, "mean_difference": 19.3, "mean_absolute_difference_as_percent_of_the_mean_size": 35.8, "mean_absolute_difference_in_changes_between_members_as_percent_of_their_mean_size": 47.6}}}]}